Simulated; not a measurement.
{"formula": "La5Ni6Ga11", "space_group": "Cmmm", "property": "Bader charges", "method": {"name": "r²SCAN, with Bader's analysis of the density", "program": "our DFT code", "known_error": "In our tests on over 100 crystals, our DFT code's and VASP's mean charges of an element differed by 0.01 e in the median, and by about 0.3 e at most, in perchlorates, where our DFT code's match a calculation with all the electrons."}, "notes": ["Sites are numbered by element in the order of the structure's list, and are given only where an element's atoms differ by 0.05 e or more.", "A Bader charge is not an oxidation state: in a salt it's usually smaller, and in an alloy it also counts how the atoms share the space.", "Our own script averages the atoms' charges, and gives any maximum of the density on a bond between two like atoms of a non-metal or metalloid to those atoms.", "Electrons between the atoms, as in an electride, count as an atom's unless the density has a maximum there."], "structure": {"cell": {"a": 13.653, "b": 14.04, "c": 4.199}, "sites": [["La", "2a", 0, 0, 0], ["La", "8q", 0.144, 0.3292, 0.5], ["Ni", "4i", 0, 0.4129, 0], ["Ni", "8q", 0.0894, 0.1385, 0.5], ["Ga", "2c", 0.5, 0, 0.5], ["Ga", "4g", 0.3287, 0, 0], ["Ga", "4h", 0.1967, 0, 0.5], ["Ga", "4i", 0, 0.2243, 0], ["Ga", "8p", 0.1853, 0.1484, 0]], "relaxed_in": "r²SCAN", "starting_structure": "a guess, made by putting other elements into another crystal's structure, and relaxing or resizing it with learned potentials"}, "values": {"mean_charges_e": {"La": 1.37, "Ni": -0.65, "Ga": -0.27}, "charges_of_unlike_sites_e": {"La1": 1.49, "La2": 1.35, "Ga1": -0.19, "Ga2": -0.33, "Ga3": -0.16, "Ga4": -0.25, "Ga5": -0.33}, "mean_basin_volumes_Å3": {"La": 21.3, "Ni": 15.7, "Ga": 18.4}}, "ground_state": {"method": "r²SCAN", "program": "our DFT code", "energy_above_hull_meV_per_atom": 51, "magnetic_order": "none"}, "run_times": {"this_property": ["Our DFT code, r²SCAN single point with Bader charges (22 atoms, 216 k-points): 25 s on 16 vCPUs (AMD EPYC)."]}}